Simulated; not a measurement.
{"series": "Selective deposition: Hf(OiPr)₄ [tetraisopropoxohafnium] on a layer of each inhibitor on bare Cu(111)", "what_changes": "the inhibitor", "about": "These values are gathered from the members' own records, and the series may have further members that aren't given here. A pair of members is compared in the methods that have both. The methods disagree on it if two put it in opposite orders, each by more than any stated margin, and it's otherwise too close to tell if one is within that margin. Signs are counted likewise. A percentage is null where the mean size is within the margin. Agreement between methods doesn't show that they're right.", "quantities": [{"quantity": "the whole precursor's adsorption energy on the full layer, in eV", "methods_and_checks": ["Plane-wave PAW DFT on slabs in the DFT code. Learned potentials proposed the structures, r²SCAN+rVV10 converged them, and any other method is a single point on those. Energies have no zero-point terms. Each member has the fastest of its searched reactions, by transition-state theory at 250 °C and 10 Pa, so the sort can change along the series. A product can fall back until its by-product leaves, or until a further step uses it up, which is assumed to take a second. An H atom that splits off an arriving molecule on a metal is assumed not to return. The layer is one packing in a small periodic cell, on an ideal slab, and a missing molecule repeats in every cell. A real layer has a range of gaps, and boundaries and dirt, and can spread aside to make room. A co-reactant can also change it, as by hydrolysing a silane's remaining ligands. So these numbers don't say whether a real film grows. No barrier in a layer has been checked against a measurement. Forty cases on layers were searched again, from another seed and with twice the effort. In r²SCAN+rVV10, 76 bound states moved by 0.06 eV on average (5% of the binding), and three were lower by 0.2 to 0.9 eV. 126 reactions' tops moved by 0.15 eV (13% of their mean distance from the gas's level): 12 were lower by 0.2 to 1.3 eV, and 14 higher by 0.2 to 1.0. So the fastest rate at 250 °C moved over a hundredfold on 17 of 75 faces. Both searches share their potentials and their rules for sites, and can miss the same path. These are calculated steps on ideal slabs, and no forecast of whether or where a film grows, even where the methods agree. A rule that we built on such steps called 22 of 50 published cases of selective deposition rightly (44%), where always saying “no selectivity” gets 25."], "members": [{"member": "AcOH [acetic acid]", "r²SCAN+rVV10": -0.82, "rev-vdW-DF2": -0.67, "optB88-vdW": -1.07}, {"member": "Hacac [acetylacetone (enol)]", "r²SCAN+rVV10": -0.99, "rev-vdW-DF2": -0.74, "optB88-vdW": -1.25}]}, {"quantity": "the energy of the fastest reaction's top on the full layer, from the reactants, in eV"}, {"quantity": "the whole precursor's adsorption energy on the layer with one molecule missing, in eV", "methods_and_checks": ["Plane-wave PAW DFT on slabs in the DFT code. Learned potentials proposed the structures, r²SCAN+rVV10 converged them, and any other method is a single point on those. Energies have no zero-point terms. Each member has the fastest of its searched reactions, by transition-state theory at 250 °C and 10 Pa, so the sort can change along the series. A product can fall back until its by-product leaves, or until a further step uses it up, which is assumed to take a second. An H atom that splits off an arriving molecule on a metal is assumed not to return. The layer is one packing in a small periodic cell, on an ideal slab, and a missing molecule repeats in every cell. A real layer has a range of gaps, and boundaries and dirt, and can spread aside to make room. A co-reactant can also change it, as by hydrolysing a silane's remaining ligands. So these numbers don't say whether a real film grows. No barrier in a layer has been checked against a measurement. Forty cases on layers were searched again, from another seed and with twice the effort. In r²SCAN+rVV10, 76 bound states moved by 0.06 eV on average (5% of the binding), and three were lower by 0.2 to 0.9 eV. 126 reactions' tops moved by 0.15 eV (13% of their mean distance from the gas's level): 12 were lower by 0.2 to 1.3 eV, and 14 higher by 0.2 to 1.0. So the fastest rate at 250 °C moved over a hundredfold on 17 of 75 faces. Both searches share their potentials and their rules for sites, and can miss the same path. These are calculated steps on ideal slabs, and no forecast of whether or where a film grows, even where the methods agree. A rule that we built on such steps called 22 of 50 published cases of selective deposition rightly (44%), where always saying “no selectivity” gets 25."], "members": [{"member": "AcOH [acetic acid]", "r²SCAN+rVV10": -0.9, "rev-vdW-DF2": -0.72, "optB88-vdW": -1.13}, {"member": "Hacac [acetylacetone (enol)]", "r²SCAN+rVV10": -1.09, "rev-vdW-DF2": -0.65, "optB88-vdW": -1.18}]}, {"quantity": "the energy of the fastest reaction's top on the layer with one molecule missing, from the reactants, in eV"}]}